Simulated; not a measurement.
{"formula": "Ra3Sc2S6", "space_group": "I4/mmm", "property": "orbital make-up of the electronic states", "method": {"name": "r²SCAN+rVV10, with Löwdin's projections of the states", "program": "our DFT code", "known_error": "In our tests on 61 crystals, our DFT code and VASP agreed within 0.05 eV on a centre and 1 point on a share nine times in ten, but another choice of orbitals often changes a share by 10 to 60% of itself, and typically moves a centre by 0.1 eV, or by 0.3 for an early metal's d and 0.7 for a metal's p."}, "notes": ["Our DFT code projects the states on free atoms' orbitals, made orthogonal by Löwdin's method, and our own script averages over energy, so counts and shares are approximate.", "A shell's centre is the mean energy of the middle 80% of its filled states, over all its element's atoms, and its marks are the means around their 10% and 90% points. Its count includes its share of the bonds, so a formally empty shell has one too.", "Energies are from the valence-band top, and states are counted down to −17 eV. A shell may have gaps between its marks, so its centre is a mean and needn't be a level. Weight in a distant band can pull a mark far out, and the centre too.", "The shares of the highest filled and the lowest empty state are means over any states that are degenerate with them. Those within 0.3 eV can differ, since a flatter band nearby can outweigh that state.", "The rest of the states lies in shells that aren't named, such as most elements' outer s, or in no orbital, as between the atoms. Most metals' empty p shells aren't projected on, so their neighbours' counts and shares take in part of that weight.", "The empty d shell of Ra is projected on for the shares, and not for the counts.", "The d shells of Ra and Sc are wide enough to take in part of the neighbours' states, so their weight in the filled states can be too high.", "The values leave out spin–orbit coupling.", "The remaining notes are on the crystal's structure and ground state.", "Nearly all the compounds of Ra from which the hull is built are copies of like elements' compounds, so a missing competing phase is likelier than usual.", "The gap in r²SCAN+rVV10 is typically 20 to 30% too narrow, by our tests."], "values": {"filled_shells": {"Sc 3d": {"electrons_per_atom": 1.7, "centre_eV": null, "lower_mark_eV": null, "upper_mark_eV": -1.4}, "S 3p": {"electrons_per_atom": 5.1, "centre_eV": -2.03, "lower_mark_eV": -3.3, "upper_mark_eV": -0.9}}, "shares_within_0.3_eV_of_the_valence_band_top_percent": {"S 3p": 94, "Ra 6d": 4, "the rest": 2}, "shares_within_0.3_eV_of_the_conduction_band_bottom_percent": {"Ra 6d": 47, "Sc 3d": 41, "S 3p": 6, "the rest": 6}, "shares_of_the_highest_filled_state_percent": {"S 3p": 97, "Ra 6d": 2, "the rest": 1}, "shares_of_the_lowest_empty_state_percent": {"Ra 6d": 52, "Sc 3d": 39, "S 3p": 3, "the rest": 5}}, "structure": {"cell": {"a": 4.971, "c": 25.542}, "sites": [["Ra", "2a", 0, 0, 0], ["Ra", "4e", 0, 0, 0.1767], ["Sc", "4e", 0, 0, 0.3968], ["S", "4e", 0, 0, 0.303], ["S", "8g", 0, 0.5, 0.0837]], "relaxed_in": "r²SCAN+rVV10", "starting_structure": "a guess, made by putting other elements into another crystal's structure, with its cell estimated from like compounds, by learned potentials and a fit to DFT's volumes"}, "ground_state": {"method": "r²SCAN+rVV10", "program": "our DFT code", "energy_above_hull_meV_per_atom": 0, "magnetic_order": "none"}, "notes_on_the_results": {"notes": ["Part of Sc 3d lies far down, among the s bands, which pull its lower mark down to −9.3 eV, and can pull its centre too, which comes out at −2.74 eV, so neither is given as a value."]}, "run_times": {"this_property": ["Our DFT code, r²SCAN+rVV10 single point with density of states, 2 runs (11 atoms, 5×5×5 k-mesh, 12×12×12 k-mesh for the density of states): 33 to 44 s each on 16 vCPUs (Intel Xeon).", "Of these, the runs added for the analysis of the shells (methods run: r²SCAN+rVV10) used 8.8 vCPU-minutes.", "Of these, the runs added for the analysis of the band edges (methods run: r²SCAN+rVV10) used 12 vCPU-minutes.", "A calculation may also rest on runs that weren't added for it."]}}